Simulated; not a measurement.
{"property": "nucleation of a metal on a surface: a small cluster", "metal": "W", "atoms": 3, "substrate": "Si(111), with one H on each top Si atom", "series": ["W clusters on Si(111), with one H on each top Si atom, by the number of atoms", "Clusters of 3 atoms on Si(111), with one H on each top Si atom, by the metal", "Clusters of 3 W atoms, by the substrate"], "slab": "The slab was cut from the bulk crystal, with 3 bilayers and an H-capped back. The lowest bilayer and its H are held. Its cell has 72 atoms.", "method": "Plane-wave PAW DFT, with a dipole correction, a 2×2 k-mesh and 0.03 eV of Gaussian smearing, from which the energies are extrapolated to none. r²SCAN+rVV10 (cutoff 510 eV) chose the structures. PBEsol (510 eV) and rev-vdW-DF2 (510 eV) relaxed those again wherever they give a value, with no wider search. All are on r²SCAN+rVV10's lattice. In the DFT code each final energy had a search for lower electronic states with collinear spins, which doesn't try every magnetic order. There is no spin–orbit, zero-point or thermal term, and no vibrations were calculated. The free atom is in each method's lowest state, which needn't be the real atom's.", "search": "The learned potentials PET-MAD-S v1.6.0 and PET-OMat-S v1.0.0 (with D3) and a third one relaxed 530 random, grown and altered starts, and any that split or came within 4.3 Å of its periodic image was dropped. r²SCAN+rVV10 at 450 eV on a 1×1 k-mesh shifted off Γ began to relax 9 of their low structures, and went on with 2, of which 1 had the full settings. A potential also chose some of the relaxations' steps, but every structure here ends on DFT's own forces (at most 0.06 eV/Å, or 0.08 in the other relaxed methods).", "definitions": "On the learned potentials most of this metal's clusters break bonds of this surface, so flat and heaped ones aren't compared. The energies are of the lowest structure that was met by relaxing clusters onto the surface, and include any reaction, so the binding against free atoms is only a lower bound. A positive binding is a gain.", "known_errors": "This method missed our own marks against measurements. In r²SCAN+rVV10, dimers' binding on metals had a median error of 47% (0.09 eV; always guessing the measured median gives 34%), too strong in 6 of 14, with the right sign in 10 of 11 changes over 0.1 eV. Lone atoms' binding, nearly all on metals, had a median error of 26% (0.53 eV; always guessing the measured median gives 15%), too strong in 21 of 26, with the right sign in 48 of 62 changes over 0.1 eV. Whether the flat cluster of six is the lower gave the observed wetting in 50 of 59 pairs, and wrongly said 'wets' in 9 and 'does not wet' in 0, while guessing that metals alone are wetted gets 50. No nitride, silica or passivated face was among these. A search of twice the effort from another seed, on 5 random pairs of this sort, ended over 0.1 eV lower for 3 of 10 structures and as much higher for 1 (by at most 0.6 eV, or 4% of that one's binding against free atoms).", "doubts": ["Some of these results are doubtful; see the notes after them."], "energies_eV": {"binding per atom, against lone adatoms": {"r²SCAN+rVV10": 0.77, "PBEsol": 0.41, "rev-vdW-DF2": 0.75}, "energy per atom over the bulk metal": {"r²SCAN+rVV10": 2.88, "PBEsol": 2.64, "rev-vdW-DF2": 2.7}, "binding per atom, against free atoms": {"r²SCAN+rVV10": 5.47, "PBEsol": 6.51, "rev-vdW-DF2": 6.03}}, "agreement_on_the_sign": {"binding per atom, against lone adatoms": "all 3 methods agree"}, "structures_in_r²SCAN+rVV10": {"surface_cell_ang": [[11.53, 0.0], [-5.77, 9.99]], "lowest": {"shape": "planar", "distances_between_neighbours_ang": [2.42, 2.42, 2.42], "each_atom's_nearest_in_the_slab_ang": ["H 1.72, Si 2.51, Si 2.51, Si 2.61", "H 1.72, Si 2.51, Si 2.51, Si 2.61", "H 1.72, Si 2.51, Si 2.51, Si 2.61"], "heights_over_the_clean_slab's_highest_atom_but_H_ang": [1.62, 1.62, 1.62], "slab_bonds_parted": {"H–Si": 3}, "largest_move_of_a_slab_atom_but_H_ang": 0.12, "bader_charge_e": 1.71, "atoms'_Hirshfeld_moments_muB": [0.0, 0.0, 0.0], "moment_of_the_cell_muB": 0.0, "highest_filled_and_lowest_empty_level_on_the_mesh_from_the_vacuum_eV": [-5.37, -4.81], "binding_within_the_cluster_lifted_off_and_frozen_eV": 7.44, "binding_of_that_frozen_cluster_to_the_slab_eV": 8.96, "distance_to_its_periodic_image_ang": 9.1, "atoms_from_its_middle_ang": ["W 1.21 -0.70 0.00", "W 0.00 1.40 0.00", "W -1.21 -0.70 0.00"], "nearest_slab_atoms_ang": ["H -1.65 -0.92 1.65", "H 0.00 1.90 1.65", "H 1.64 -0.96 1.65", "Si -1.97 1.14 -1.53", "Si 0.00 -2.28 -1.53", "Si 1.98 1.14 -1.52", "Si -1.94 -1.12 -2.47", "Si 1.94 -1.12 -2.47", "Si 0.00 2.24 -2.47", "H -3.68 -2.13 -0.11", "H 0.00 4.26 -0.11", "H 3.69 -2.13 -0.11"]}}, "lone_adatom": {"binding_against_the_free_atom_eV": {"r²SCAN+rVV10": 4.7, "PBEsol": 6.1, "rev-vdW-DF2": 5.28}, "in_r²SCAN+rVV10": {"each_atom's_nearest_in_the_slab_ang": ["H 1.70, H 1.70, H 1.70, Si 2.41, Si 2.41, Si 2.41, Si 2.76, Si 2.76"], "heights_over_the_clean_slab's_highest_atom_but_H_ang": [0.86], "slab_bonds_parted": {"H–Si": 3}, "largest_move_of_a_slab_atom_but_H_ang": 0.08, "bader_charge_e": 0.87, "atoms'_Hirshfeld_moments_muB": [0.0], "moment_of_the_cell_muB": 0.0, "highest_filled_and_lowest_empty_level_on_the_mesh_from_the_vacuum_eV": [-5.42, -4.27]}}, "free_atom's_unpaired_electrons": {"r²SCAN+rVV10": 6.0, "PBEsol": 6.0, "rev-vdW-DF2": 6.0, "HSE06+D3(BJ)": 6.0}, "bulk_metal_cohesive_energy_eV": {"r²SCAN+rVV10": 8.35, "PBEsol": 9.14, "rev-vdW-DF2": 8.73}, "clean_slab_in_r²SCAN+rVV10": {"band_edges_from_the_vacuum_on_a_3x3_mesh_through_Gamma_eV": [-4.92, -3.63]}, "other_runs": "Those of the lone adatom, the clean slab and the other references are in this pair's record of two atoms, and each smaller cluster's in its own.", "notes_on_the_results": {"doubts": ["On the learned potentials, bonds of the slab parted under 100% of the clusters of four that were let down on it. Such structures are many, so a lower one may well have been missed, for the lone adatom too."]}, "run_times": ["relaxations with a learned potential, and not DFT, 2 runs (75 atoms): 10 to 24 s each on one shared H100.", "search for a cluster's structures on the learned potential PET-MAD-S v1.6.0 (75 atoms): 968 s on 8 vCPUs (AMD EPYC).", "search for a cluster's structures on the learned potential PET-OMat-S v1.0.0 (75 atoms): 675 s on 8 vCPUs (AMD EPYC).", "r²SCAN+rVV10 points of a first look at a cluster, in the DFT code, 6 runs (75 atoms): 113 to 233 s each on 8 vCPUs (AMD EPYC).", "r²SCAN+rVV10 points of a first look at a cluster (first steps chosen on PET-OMat-S v1.0.0, corrected to them), in the DFT code, 2 runs (75 atoms): 122 to 133 s each on 8 vCPUs (AMD EPYC).", "r²SCAN+rVV10 points of a first look at a cluster (first steps chosen on PET-MAD-S v1.6.0, corrected to them), in the DFT code (75 atoms): 108 s on 8 vCPUs (AMD EPYC).", "r²SCAN+rVV10 points that relax a cluster (first steps chosen on PET-OMat-S v1.0.0, corrected to them), in the DFT code (75 atoms): 42 s on 8 vCPUs (AMD EPYC).", "r²SCAN+rVV10 points that relax a cluster, in the DFT code (75 atoms): 76 s on 8 vCPUs (AMD EPYC).", "r²SCAN+rVV10 points that relax a cluster, with the search for lower states (first steps chosen on PET-OMat-S v1.0.0, corrected to them), in the DFT code (75 atoms): 229 s on 16 vCPUs (AMD EPYC).", "PBEsol points that relax a cluster, with the search for lower states (first steps chosen on PET-OMat-S v1.0.0, corrected to them), in the DFT code (75 atoms): 120 s on 16 vCPUs (AMD EPYC).", "rev-vdW-DF2 points that relax a cluster, with the search for lower states (first steps chosen on PET-OMat-S v1.0.0, corrected to them), in the DFT code (75 atoms): 115 s on 16 vCPUs (AMD EPYC).", "r²SCAN+rVV10 single points of a cluster lifted off its slab, with the search for lower states, in the DFT code (3 atoms): 107 s on 8 vCPUs (AMD EPYC)."]}